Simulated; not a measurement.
{"material": "R-3m Ba₃V₂O₈(01-12) on Pnma SrZrO₃(001)", "family": "junctions of semiconductors and insulators", "design": {"substrate": "SrZrO3", "film": "Ba3V2O8", "fit": 1}, "method": "One abrupt interface between two stoichiometric slabs in vacuum, at 0 K, with the film strained to the substrate. Indices are on the axes of each space group's standard setting. Each crystal was relaxed beforehand in r²SCAN+rVV10 in VASP. The learned potential PET-MAD ranked its faces and endings, and with D3 chose the arrangement, and but for magnetic metals and some other magnets set the film's thinning and inner displacements and each slab's far face, which DFT holds as they are. r²SCAN+rVV10 in our DFT code (PAW, 480 eV, dipole correction) relaxed up to 6 Å on each side of the interface, and the same atoms of each slab alone, for up to three pairs of endings. The values are those of the pair with the highest work of separation less the cost of its two cuts, which is the potential's less what the bare slabs gain in DFT. Band edges are those of the unstrained bulk crystals in HSE06, plus any spin–orbit shift from r²SCAN in VASP, lined up by the atoms' potentials in each slab's middle, and followed to the interface along any field there.", "check_against_measurements": {"summary": "The valence offsets were compared with published measurements on 103 pairs, whatever face was measured, and the conduction offsets on 40, many of them derived from measured gaps. They were 0.91 and 0.93 eV off (root mean square). Half of the valence offsets were within 0.38 eV, but 19 missed by over 1 eV, and the worst by 3.9 eV. Sorted afterwards, those with a face that is said to be made neutral by a partly filled plane, or with a warning of a field, did no better than predicting no change, and those with a gap of over 6 eV were about 1.2 eV off. The work and the dipole are unchecked. About a fifth of the library was added after this comparison: most of its magnets, ordered alloys and semimetals, every crystal of over 24 atoms, and those with Pr, Nd or a noble gas.", "properties": {"valence offset": {"bar": "missed, with a mean error in a change of 0.92 eV, against a bar of 0.35 and 1.76 for predicting no change", "least_change_taken_as_resolved": "0.95 eV"}, "conduction offset": {"bar": "missed, with a mean error in a change of 0.70 eV, against a bar of 0.35 and 1.42 for predicting no change", "least_change_taken_as_resolved": "0.95 eV"}}}, "known_limit": "Our DFT code often warns that a k-mesh, which is shifted off Γ, lacks the crystal's symmetry. For 107 bulk crystals with that warning, the HSE06 gaps were within 0.1 eV of VASP's. Its effect on the slabs is untested.", "warnings": ["Nothing tests how far the two crystals would react in time, or whether this interface could be grown. Other faces, endings or oxygen contents can give very different values."], "caution": "Some of these results are doubtful; see the notes after them.", "substrate": {"formula": "SrZrO3", "space_group": "Pnma", "lattice_lengths_A": [5.826, 8.203, 5.782], "face": "(001)", "cells_in_the_ending": 1, "outer_planes_before_relaxing": "O, O at 0.4 Å, O at 1.2 Å, Sr₂Zr₂ at 1.7 Å (the cut goes through a plane of O₂, and leaves it partly filled, with O)", "on_the_relaxed_bare_face": "each element's outermost atom lies at a depth of 0.0 Å for O, 0.9 Å for Sr and 1.0 Å for Zr", "hse06_gap_eV": 5.3, "r2scan_rvv10_gap_without_spin_orbit_coupling_eV": 4.28, "spin_orbit_coupling_included": true, "bare_ionisation_energy_eV": 7.31, "bare_electron_affinity_eV": 2.01}, "film": {"formula": "Ba3V2O8", "space_group": "R-3m", "lattice_lengths_A": [5.751, 5.751, 21.286], "face": "(01-12)", "cells_in_the_ending": 1, "outer_planes_before_relaxing": "BaO, O at 0.5 Å, V at 1.2 Å, BaO₄ at 2.1 Å", "on_the_relaxed_bare_face": "each element's outermost atom lies at a depth of 0.0 Å for O, 0.6 Å for Ba and 1.2 Å for V", "note": "The lattice lengths are the unstrained crystal's, and the bare levels the strained film's.", "hse06_gap_eV": 5.34, "r2scan_rvv10_gap_without_spin_orbit_coupling_eV": 4.16, "spin_orbit_coupling_included": true, "bare_ionisation_energy_eV": 6.87, "bare_electron_affinity_eV": 1.53}, "fit": "1 cell of Ba₃V₂O₈(01-12) on 1 of SrZrO₃(001), with [2-1-10] along [100], in 47.8 Å² and 122 atoms; the film is strained by +4.7% and +1.3% in the plane and −1.8% along its normal", "values": {"valence_offset_eV": -0.43, "conduction_offset_eV": -0.39, "work_of_separation_J_per_m2": 1.38, "shortest_distance_across_A": 1.76, "interface_dipole_eV": -0.87, "alignment": "staggered (type II), with the lower conduction edge in Ba₃V₂O₈ and the higher valence edge in SrZrO₃"}, "standard_errors": {"work_of_separation_J_per_m2": 0.07, "valence_offset_eV": 0.03, "conduction_offset_eV": 0.03, "interface_dipole_eV": 0.11, "shortest_distance_across_A": 0.29}, "definitions": {"valence_offset_eV": "The film's valence edge less the substrate's.", "conduction_offset_eV": "The film's conduction edge less the substrate's.", "work_of_separation_J_per_m2": "The energy to part the interface into two relaxed slabs, with the film still strained.", "shortest_distance_across_A": "The shortest distance between an atom of the substrate and one of the film.", "interface_dipole_eV": "How far joining raises the film's levels against the substrate's, from where a common vacuum level puts them.", "standard_errors": "Rough allowances for tied endings, a field in a slab, charge in r²SCAN's bands or a semimetal's gap on the k-mesh. They aren't statistical, and leave out the method's own error."}, "search": ["the learned potential PET-MAD, with D3's dispersion, relaxed 30 placings of 2 pairs of endings, and has a work of separation of 1.46 J/m² for this one", "SrZrO₃ ends, before relaxing and in one cell of its face, in O, O at 0.4 Å, O at 1.2 Å, Sr₂Zr₂ at 1.7 Å (the cut goes through a plane of O₂, and leaves it partly filled, with O)", "Ba₃V₂O₈ ends, before relaxing and in one cell of its face, in BaO, O at 0.5 Å, V at 1.2 Å, BaO₄ at 2.1 Å"], "other_endings": ["in the same DFT with SrZrO₃ ending in O₂, O at 0.8 Å, Sr₂Zr₂ at 1.2 Å, O at 1.6 Å, which ranks 0.00 J/m² behind: valence offset −0.49 eV, conduction offset −0.45 eV, dipole −0.65 eV and work of separation 1.23 J/m², with a bare ionisation energy of 7.03 eV for SrZrO₃ and O–Zr nearest across (its joined cell's furthest atom, of O, moved 0.83 Å)", "another pair of endings ties with the first, in this ranking or in the potential's alone, so its values could have come first"], "bonding": "shortest distance across 1.76 Å (V–O, the film's atom first); contacts within 1.17 times their covalent radii and 0.7 Å of both atoms' shortest: V–O 2.1 per nm² at 1.76 Å, O–Zr 2.1 per nm² at 1.96 Å, O–Sr 6.3 per nm² at 2.54–2.59 Å, Ba–O 4.2 per nm² at 2.65–3.24 Å", "structure": {"cell_A": [[5.826, 0.0, 0.0], [0.0, 8.203, 0.0], [0.0, 0.0, 51.2]], "symbols": "O O O Sr Zr Zr Sr O O O O O O Sr Zr Zr Sr O O O O O O Sr Zr Zr Sr O O O O O O Sr Zr Zr Sr O O O O O O Sr Zr Zr Sr O O O O O O Sr Zr Zr Sr O O O O O O Sr Zr Zr Sr O O O O Ba O V O O Ba O O V O Ba O O Ba O V O O Ba O O V O Ba O O Ba O V O O Ba O O V O Ba O O Ba O V O O Ba O O V O Ba O", "substrate_atoms": 70, "positions_from_the_learned_potential_A": [[3.85, 0.06, 6.53], [1.86, 4.0, 6.66], [0.12, 6.17, 7.21], [2.95, 2.09, 7.58], [5.5, 8.14, 7.56], [0.2, 4.14, 7.65], [2.79, 6.2, 7.49], [5.69, 2.05, 7.77], [4.08, 4.37, 8.73], [4.4, 7.76, 9.12], [1.12, 4.29, 9.39], [1.45, 8.01, 9.0], [2.85, 2.05, 10.09], [5.74, 6.19, 10.49], [2.89, 8.2, 10.49], [2.96, 4.1, 10.47], [0.15, 2.05, 10.48], [2.91, 6.14, 10.91], [4.59, 3.79, 11.72], [4.59, 0.31, 11.72], [1.67, 3.79, 12.15], [1.67, 0.31, 12.15], [0.11, 6.15, 12.96], [3.09, 2.05, 13.35], [0.0, 0.0, 13.38], [0.0, 4.1, 13.38], [2.74, 6.15, 13.42], [5.72, 2.05, 13.8], [4.15, 4.41, 14.61], [4.15, 7.89, 14.61], [1.24, 4.41, 15.05], [1.24, 7.89, 15.05], [2.81, 2.05, 15.85], [5.65, 6.15, 16.24], [2.91, 0.0, 16.27], [2.91, 4.1, 16.27], [0.18, 2.05, 16.31], [3.02, 6.15, 16.69], [4.59, 3.79, 17.5], [4.59, 0.31, 17.5], [1.67, 3.79, 17.94], [1.67, 0.31, 17.94], [0.11, 6.15, 18.74], [3.09, 2.05, 19.13], [0.0, 0.0, 19.16], [0.0, 4.1, 19.16], [2.74, 6.15, 19.2], [5.72, 2.05, 19.58], [4.15, 4.41, 20.39], [4.15, 7.89, 20.39], [1.25, 4.41, 20.82], [1.26, 7.9, 20.82], [2.79, 2.05, 21.62], [5.63, 6.17, 22.0], [2.93, 0.02, 22.1], [2.87, 4.1, 22.08], [0.22, 1.98, 22.04], [3.04, 6.15, 22.45], [4.72, 3.82, 23.07], [4.74, 0.2, 23.15], [1.78, 3.87, 23.83], [1.77, 0.26, 23.77], [0.14, 6.1, 24.63], [2.78, 2.03, 25.42], [5.73, 0.04, 24.94], [5.61, 4.04, 24.78], [2.65, 6.22, 24.91], [0.1, 2.07, 25.27], [4.06, 4.33, 25.96], [1.23, 7.62, 26.71], [4.44, 3.99, 44.67], [1.55, 4.7, 44.07], [4.44, 1.29, 43.89], [4.46, 2.88, 43.39], [0.11, 6.45, 42.64], [2.99, 6.44, 42.64], [1.57, 0.61, 42.4], [3.02, 3.13, 42.41], [0.09, 3.12, 42.43], [4.47, 6.65, 41.77], [4.46, 8.18, 41.0], [1.55, 4.83, 40.63], [4.47, 5.45, 40.54], [1.55, 1.85, 40.08], [4.47, 2.49, 39.98], [1.55, 7.3, 39.65], [1.55, 0.61, 38.89], [2.96, 4.25, 38.27], [0.15, 4.24, 38.27], [4.47, 6.61, 38.08], [0.15, 0.78, 37.89], [2.95, 0.78, 37.89], [1.55, 4.41, 37.28], [1.55, 5.93, 36.51], [4.46, 2.57, 36.26], [1.55, 3.19, 36.08], [4.46, 7.83, 35.66], [1.55, 0.24, 35.48], [4.47, 5.09, 35.23], [4.47, 6.61, 34.46], [0.04, 2.03, 33.84], [3.06, 2.03, 33.84], [1.55, 4.4, 33.65], [3.06, 6.77, 33.47], [0.04, 6.77, 33.47], [4.47, 2.2, 32.85], [4.49, 3.73, 32.1], [1.54, 0.37, 31.78], [4.46, 0.97, 31.64], [1.53, 5.67, 31.23], [4.45, 6.2, 31.16], [1.7, 2.89, 30.87], [1.63, 4.41, 30.07], [3.0, 7.83, 29.13], [0.33, 0.15, 29.23], [4.42, 2.33, 29.31], [0.21, 4.51, 29.12], [3.1, 4.67, 29.23], [1.7, 0.24, 28.2], [2.12, 1.83, 27.83], [4.71, 6.24, 27.71], [4.07, 8.05, 25.95]], "relaxed_positions_A": [[3.85, 0.06, 6.53], [1.86, 4.0, 6.66], [0.12, 6.17, 7.21], [2.95, 2.09, 7.58], [5.5, 8.14, 7.56], [0.2, 4.14, 7.65], [2.79, 6.2, 7.49], [5.69, 2.05, 7.77], [4.08, 4.37, 8.73], [4.4, 7.76, 9.12], [1.12, 4.29, 9.39], [1.45, 8.01, 9.0], [2.85, 2.05, 10.09], [5.74, 6.19, 10.49], [2.89, 8.2, 10.49], [2.96, 4.1, 10.47], [0.15, 2.05, 10.48], [2.91, 6.14, 10.91], [4.59, 3.79, 11.72], [4.59, 0.31, 11.72], [1.67, 3.79, 12.15], [1.67, 0.31, 12.15], [0.11, 6.15, 12.96], [3.09, 2.05, 13.35], [0.0, 0.0, 13.38], [0.0, 4.1, 13.38], [2.74, 6.15, 13.42], [5.72, 2.05, 13.8], [4.15, 4.41, 14.61], [4.15, 7.89, 14.61], [1.24, 4.41, 15.05], [1.24, 7.89, 15.05], [2.81, 2.05, 15.85], [5.65, 6.15, 16.24], [2.91, 0.0, 16.27], [2.91, 4.1, 16.27], [0.18, 2.05, 16.31], [3.02, 6.15, 16.69], [4.59, 3.79, 17.5], [4.59, 0.31, 17.5], [1.67, 3.79, 17.94], [1.67, 0.31, 17.94], [0.11, 6.15, 18.74], [3.09, 2.05, 19.13], [0.0, 0.0, 19.16], [0.0, 4.1, 19.16], [2.74, 6.15, 19.2], [5.72, 2.05, 19.58], [4.15, 4.41, 20.39], [4.15, 7.89, 20.39], [1.24, 4.4, 20.84], [1.25, 7.91, 20.84], [2.79, 2.05, 21.64], [5.63, 6.17, 22.0], [2.93, 0.02, 22.09], [2.88, 4.09, 22.07], [0.21, 1.98, 22.03], [3.04, 6.15, 22.45], [4.72, 3.81, 23.09], [4.74, 0.2, 23.17], [1.78, 3.89, 23.84], [1.78, 0.24, 23.79], [0.13, 6.1, 24.67], [2.79, 2.03, 25.4], [5.74, 0.04, 24.93], [5.63, 4.04, 24.78], [2.66, 6.22, 24.89], [0.14, 2.07, 25.29], [4.08, 4.3, 25.99], [1.26, 7.59, 26.73], [4.46, 4.01, 44.65], [1.58, 4.72, 44.06], [4.46, 1.31, 43.88], [4.48, 2.9, 43.38], [0.14, 6.47, 42.63], [3.01, 6.46, 42.62], [1.59, 0.63, 42.38], [3.04, 3.15, 42.39], [0.11, 3.14, 42.42], [4.49, 6.67, 41.75], [4.48, 8.2, 40.98], [1.58, 4.85, 40.61], [4.49, 5.46, 40.53], [1.57, 1.87, 40.06], [4.49, 2.51, 39.96], [1.57, 7.32, 39.64], [1.57, 0.63, 38.87], [2.98, 4.26, 38.25], [0.17, 4.26, 38.25], [4.49, 6.63, 38.06], [0.17, 0.8, 37.88], [2.98, 0.8, 37.88], [1.57, 4.43, 37.26], [1.57, 5.95, 36.5], [4.49, 2.59, 36.24], [1.58, 3.21, 36.06], [4.49, 7.84, 35.64], [1.58, 0.26, 35.47], [4.49, 5.11, 35.22], [4.49, 6.63, 34.45], [0.06, 2.05, 33.83], [3.08, 2.05, 33.83], [1.58, 4.42, 33.64], [3.09, 6.79, 33.45], [0.06, 6.79, 33.45], [4.49, 2.22, 32.83], [4.51, 3.76, 32.12], [1.57, 0.39, 31.74], [4.48, 0.99, 31.62], [1.55, 5.69, 31.22], [4.48, 6.21, 31.11], [1.71, 2.92, 30.89], [1.65, 4.42, 30.07], [3.03, 7.83, 29.14], [0.35, 0.14, 29.25], [4.45, 2.32, 29.24], [0.22, 4.51, 29.12], [3.12, 4.66, 29.24], [1.72, 0.23, 28.21], [2.12, 1.82, 27.83], [4.74, 6.24, 27.67], [4.08, 8.07, 25.98]], "largest_force_eV_per_A": 0.024}, "notes_on_the_results": {"warnings": ["SrZrO₃'s bare levels, and so the dipole, are those of its partly filled plane, and may be far from a real surface's. So may the line-up, where the crystals hardly bond.", "The joined cell has rearranged, moving an atom of O in Ba₃V₂O₈ by 3.0 Å, and another search could end elsewhere.", "The crystals have begun to react or mix, and the values include that. These atoms have lost at least half of their shortest bonds to their own crystal, and are bonded to the other: 1 O of Ba₃V₂O₈ (from V to Zr)."]}, "run_times": ["structure search with the learned potential PET-MAD and D3 (122 atoms): 334 s on 16 vCPUs (AMD EPYC).", "r²SCAN+rVV10 potentials and edges of a bulk crystal in our DFT code, 2 runs (13 to 20 atoms): 6 to 7 s each on 16 vCPUs (AMD EPYC).", "HSE06 band edges of a bulk crystal in our DFT code (20 atoms): 8 s on 60 vCPUs (AMD EPYC).", "HSE06 band edges of a bulk crystal in our DFT code (13 atoms): 21 s on 16 vCPUs (AMD EPYC).", "r²SCAN+rVV10 relaxation of a slab in our DFT code, 5 runs (52 to 122 atoms): 53 to 590 s each on 16 vCPUs (AMD EPYC, Intel Xeon).", "r²SCAN+rVV10 single point of a slab in our DFT code, 5 runs (52 to 122 atoms): 79 to 180 s each on 16 vCPUs (AMD EPYC, Intel Xeon)."]}